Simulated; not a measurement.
{"reaction": "MoO2Br2 + SiF(OH)(OSiH3)2 → MoO2(OSiF(OSiH3)2)Br + HBr", "site": "SiF(OH)(OSiH3)2 stands for a silanol beside a fluoride. The surface is silica.", "what": "Exchange. It breaks Mo–Br and H–O, and makes Mo–O and H–Br.", "about": "In area-selective deposition, unwanted growth often starts at a few sites or flaws of the surface that should stay bare. This is one first reaction at such a site, of a precursor, a fragment of one, an inhibitor, a co-reactant or a by-product. The second reactant is a small molecule that stands for one site of a surface, and its other groups only cap the bonds that would go on into the solid. It's free in the gas, so it lacks the solid's stiffness, crowding and neighbouring sites, and a cap that bends round and binds can set a value or a trend. Each molecule is taken as a monomer, though some dimerise, as many of Al's do. The entropies and rates are those of two free molecules, so they don't give a chance of sticking to a surface. The reaction was listed by rule, so the same pair may react faster in another way, and its molecules may never have been made. A complex may be held by a cap, and needn't be the lowest. Formulas show which atoms were joined at the start, and no multiple bonds.", "method": {"program": "PySCF 2.15.1, in Gaussian basis sets with density fitting. Elements beyond Kr have scalar-relativistic core potentials, and lighter ones no relativity.", "search": "The learned potential OrbMol-v2 searched each molecule's shapes, conformers and spins. It sought the path from random guesses with the bonds half made, and by drawing the free molecules together, and followed each saddle down on both sides. Isomers of one complex are taken to interconvert freely.", "structures": "The lowest few forms of each molecule and the lowest path's saddles were relaxed in ωB97X-D3(BJ), in def2-TZVP with def2-SVP on C and H. So were that path's intermediates, and the reactants' complex and the deepest one where the potential binds them by over 34 kJ/mol, in one whole spin. That functional also gave the harmonic vibrations (by finite differences), the dipoles, the Mayer bond orders and the Hirshfeld charges, whose free atoms are spherical, spin-restricted Hartree–Fock ones.", "energies": "Single points on those structures in def2-TZVPD, with no counterpoise correction. ωB97M-V is the main method, and each molecule has the spin that is lowest in it. Open shells are unrestricted, and so is a singlet saddle, pair's complex or molecule with a partly filled d shell, where ωB97X-D3(BJ) finds that lower. Those states were tested for stability only in that functional, from which the others start. The d⁰ molecules of Cr, Ru and Os were tested too, unless a doubt says otherwise, but are taken as open shells only where all four functionals prefer that by 8 kJ/mol or more, since exact exchange favours it. Other singlet molecules are restricted and untested. r²SCAN has no exact exchange, and usually puts barriers too low. Spin–orbit coupling is left out, but for the levels of free O, OH and halogen atoms, which are from separate first-order PBE0 runs in our DFT code.", "thermal_terms": "Ideal gases at 1 bar, of rigid rotors with unscaled harmonic vibrations, each in one conformer. The entropy of modes under about 100 cm⁻¹ is damped by Grimme's formula. All the methods share these terms.", "rates": "Transition-state theory from the free reactants over each saddle, with Eckart's tunnelling. That is in series with their meeting, as hard spheres 5 Å across, and with the products' parting, by detailed balance with such a meeting (or for a single product, with its falling apart at kT/h). They're forward rates, in the limit of high pressure, with any complex in a steady state. An error of 10 kJ/mol changes one eightfold at 300 °C. The shared entropies' error can be tenfold too, and isn't in the spread."}, "known_errors": ["Against measurements on small molecules, ωB97M-V missed three of our five marks. Its reaction enthalpies are off by 7 kJ/mol on average (8%) in 27 cases with no transition metal, which passed, and by 20 (24%) in 14 with one, which missed. Its 16 rates of abstraction are off threefold on average, which passed. Its 12 other rates are off twentyfold, and their changes between like cases by 106%, which missed. The worst are its only two of transition metals: Ti(NMe2)4 with NH3 is ten million times too slow, for no known reason, and Fe(CO)4 with H2, which changes spin, 20,000 times too fast. Its 20 activation energies are off by 7 kJ/mol (42%), which missed. In that order CCSD(T), which lacks that Ti case, is off by 6%, 16%, elevenfold, eightfold and 21%. Four more cases have no calculated rate. Nearly all the rates are of silanes and germanes, and none is of Mo, W, Ru, Rh or Ir, nor of an exchange between centres, a silylation, an addition to an oxo or a transfer of O.", "In 47 random cases with a rate, most of them small, a separate search from other random starts gave one over ten times higher in 1 (2%), by 300,000 times, and over ten times lower in 2.", "DFT refines only the potential's lowest saddle for a stage, unless that fails. ", "No site's model was checked against a measurement on a surface. So a small difference between two sites may be chance."], "molecules": {"MoO2Br2": {"spin": "singlet", "reacting_bonds": ["Mo–Br 2.38 Å, order 1.03"], "charges_e": ["Mo +0.83"], "dipole_D": 1.25, "symmetry_number": 2}, "SiF(OH)(OSiH3)2": {"spin": "singlet", "reacting_bonds": ["H–O 0.96 Å, order 0.93"], "dipole_D": 1.27, "symmetry_number": 1}, "MoO2(OSiF(OSiH3)2)Br": {"spin": "singlet", "reacting_bonds": ["Mo–O 1.85 Å, order 0.87"], "charges_e": ["Mo +0.93"], "dipole_D": 1.78, "symmetry_number": 1}, "HBr": {"spin": "singlet", "reacting_bonds": ["H–Br 1.42 Å, order 0.99"], "dipole_D": 0.95, "symmetry_number": 1}}, "reaction_enthalpy_at_298_K_kJ_mol": {"ωB97M-V": 5.2, "PW6B95-D3(BJ)": 5.6, "PBE0-D3(BJ)": 10.5, "r²SCAN-D4": 9.1, "range": "5.3 kJ/mol, of values near zero", "signs": "agree"}, "of_which_zero_point_kJ_mol": -8.0, "reaction_entropy_at_298_K_J_mol_K": -57.8, "ωB97M-V_reaction_free_energy_at_1_bar_kJ_mol": {"100 °C": 26.9, "200 °C": 32.8, "300 °C": 38.7, "400 °C": 44.5}, "paths": [{"whole_spin": "singlet", "tries": 200, "path": "The lowest found. A lower one may exist.", "stages": [{"saddle_between": "the reactants' complex and the products' complex, by descents on the potential, whose saddle is like this one", "imaginary_mode_cm-1": "660i", "enthalpy_over_the_free_reactants_at_298_K_kJ_mol": {"ωB97M-V": 35.5, "PW6B95-D3(BJ)": 31.3, "PBE0-D3(BJ)": 31.4, "r²SCAN-D4": 29.0, "range": "6.5 kJ/mol, 20% of their mean size", "signs": "agree"}, "of_which_zero_point_kJ_mol": -6.8, "entropy_at_298_K_J_mol_K": -225.0, "parting": ["Mo–Br 2.85 Å, order 0.50", "H–O 1.39 Å, order 0.20"], "forming": ["Mo–O 2.00 Å, order 0.59", "H–Br 1.55 Å, order 0.69"], "charge_on_the_first_reactants_atoms_e": 0.07, "structure_Å": "Mo 0.00 0.00 0.00; Br 1.90 1.48 -0.25; Br -0.88 1.93 1.90; O -0.03 -0.75 -1.49; O 0.51 -1.15 1.07; O -1.99 0.04 0.19; H -1.92 1.03 1.17; Si -3.06 -0.41 -0.98; F -4.49 -0.12 -0.39; O -2.92 -1.96 -1.31; Si -2.11 -3.03 -2.28; H -1.65 -2.34 -3.51; H -3.07 -4.11 -2.63; H -0.97 -3.59 -1.53; O -2.82 0.53 -2.27; Si -1.67 1.63 -2.69; H -2.34 2.89 -3.10; H -0.81 1.11 -3.77; H -0.85 1.93 -1.48"}], "lowest_complexes_found": [{"what": "the reactants' complex", "enthalpy_over_the_free_reactants_at_298_K_kJ_mol": {"ωB97M-V": -42.9, "PW6B95-D3(BJ)": -47.8, "PBE0-D3(BJ)": -39.5, "r²SCAN-D4": -36.3, "range": "11.5 kJ/mol, 28% of their mean size", "signs": "agree"}, "entropy_at_298_K_J_mol_K": -209.9, "parting": ["Mo–Br 2.43 Å, order 0.97", "H–O 0.96 Å, order 0.91"], "forming": ["Mo–O 2.46 Å, order 0.19", "H–Br 2.75 Å, order 0.00"], "charge_on_the_first_reactants_atoms_e": -0.01}]}], "rates": {"°C": [100, 200, 300, 400], "log10_rate_constant_cm3_per_molecule_and_s": {"ωB97M-V": [-23.0, -21.8, -21.0, -20.4], "PW6B95-D3(BJ)": [-22.4, -21.4, -20.6, -20.1], "PBE0-D3(BJ)": [-22.4, -21.4, -20.6, -20.1], "r²SCAN-D4": [-22.1, -21.1, -20.4, -19.9], "range": [0.9, 0.7, 0.6, 0.5]}, "ωB97M-V_log10_chance_per_collision": [-13.4, -12.2, -11.5, -10.9], "ωB97M-V_limited_at_300_°C_by": "a saddle", "ωB97M-V_tunnelling_factor_at_the_highest_saddle": [1.3, 1.2, 1.1, 1.1]}, "run_times": ["search over shapes, conformers and spins, with the learned potential OrbMol-v2, 4 runs (2 to 17 atoms): 14 to 97 s each on 4 vCPUs (AMD EPYC, Intel Xeon).", "ωB97X-D3(BJ) relaxations and vibrations, and single points in four functionals, in PySCF, 2 runs (5 to 14 atoms): 280 to 922 s each on 8 vCPUs (AMD EPYC).", "ωB97X-D3(BJ) relaxations and vibrations, and single points in four functionals, in PySCF (17 atoms): 3,990 s on 16 vCPUs (AMD EPYC).", "ωB97X-D3(BJ) relaxations and vibrations, and single points in four functionals, in PySCF (2 atoms): 10 s on 4 vCPUs (AMD EPYC).", "search for a reaction's path, with the learned potential OrbMol-v2, 2 runs (19 atoms): 558 to 606 s each on 16 vCPUs (AMD EPYC).", "ωB97X-D3(BJ) saddle search and vibrations, and single points in four functionals, in PySCF (19 atoms): 2,510 s on 32 vCPUs (AMD EPYC).", "ωB97X-D3(BJ) relaxation of a complex, its vibrations, and single points in four functionals, in PySCF (19 atoms): 3,870 s on 32 vCPUs (Intel Xeon)."]}